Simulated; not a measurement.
{"reaction": "Al(CH3CH(CH3)O)(CH3)2 + cyclo[NHSiH2NHSiH2] → Al(cyclo[NSiH2NHSiH2])(CH3)2 + CH3CH(CH3)OH", "site": "cyclo[NHSiH2NHSiH2] stands for a silazane ring of two Si. The surface is silicon nitride.", "what": "Exchange. It breaks Al–O and H–N, and makes Al–N and H–O.", "abbreviations": {"CH3CH(CH3)O": "isopropoxide"}, "about": "In area-selective deposition, unwanted growth often starts at a few sites or flaws of the surface that should stay bare. This is one first reaction at such a site, of a precursor, a fragment of one, an inhibitor, a co-reactant or a by-product. The second reactant is a small molecule that stands for one site of a surface, and its other groups only cap the bonds that would go on into the solid. It's free in the gas, so it lacks the solid's stiffness, crowding and neighbouring sites, and a cap that bends round and binds can set a value or a trend. Each molecule is taken as a monomer, though some dimerise, as many of Al's do. The entropies and rates are those of two free molecules, so they don't give a chance of sticking to a surface. The reaction was listed by rule, so the same pair may react faster in another way, and its molecules may never have been made. A complex may be held by a cap, and needn't be the lowest. Formulas show which atoms were joined at the start, and no multiple bonds.", "method": {"program": "PySCF 2.15.1, in Gaussian basis sets with density fitting. Elements beyond Kr have scalar-relativistic core potentials, and lighter ones no relativity.", "search": "The learned potential OrbMol-v2 searched each molecule's shapes, conformers and spins. It sought the path from random guesses with the bonds half made, and by drawing the free molecules together, and followed each saddle down on both sides. Isomers of one complex are taken to interconvert freely.", "structures": "The lowest few forms of each molecule and the lowest path's saddles were relaxed in ωB97X-D3(BJ), in def2-TZVP with def2-SVP on C and H. So were that path's intermediates, and the reactants' complex and the deepest one where the potential binds them by over 34 kJ/mol, in one whole spin. That functional also gave the harmonic vibrations (by finite differences), the dipoles, the Mayer bond orders and the Hirshfeld charges, whose free atoms are spherical, spin-restricted Hartree–Fock ones.", "energies": "Single points on those structures in def2-TZVPD, with no counterpoise correction. ωB97M-V is the main method, and each molecule has the spin that is lowest in it. Open shells are unrestricted, and so is a singlet saddle, pair's complex or molecule with a partly filled d shell, where ωB97X-D3(BJ) finds that lower. Those states were tested for stability only in that functional, from which the others start. The d⁰ molecules of Cr, Ru and Os were tested too, unless a doubt says otherwise, but are taken as open shells only where all four functionals prefer that by 8 kJ/mol or more, since exact exchange favours it. Other singlet molecules are restricted and untested. r²SCAN has no exact exchange, and usually puts barriers too low. Spin–orbit coupling is left out, but for the levels of free O, OH and halogen atoms, which are from separate first-order PBE0 runs in our DFT code.", "CCSD(T)": "On restricted Hartree–Fock orbitals with a frozen core, in def2-TZVPP, plus MP2's change on going to def2-QZVPP. It isn't extrapolated to a complete basis. Transition metals' outer s and p shells, and the d shells of Ga to Br and In to I, are correlated in these valence bases with no counterpoise correction, which overbinds their saddles and complexes (by up to 26 kJ/mol, or 39%, in a few tests in MP2).", "thermal_terms": "Ideal gases at 1 bar, of rigid rotors with unscaled harmonic vibrations, each in one conformer. The entropy of modes under about 100 cm⁻¹ is damped by Grimme's formula. All the methods share these terms.", "rates": "Transition-state theory from the free reactants over each saddle, with Eckart's tunnelling. That is in series with their meeting, as hard spheres 5 Å across, and with the products' parting, by detailed balance with such a meeting (or for a single product, with its falling apart at kT/h). They're forward rates, in the limit of high pressure, with any complex in a steady state. An error of 10 kJ/mol changes one eightfold at 300 °C. The shared entropies' error can be tenfold too, and isn't in the spread."}, "known_errors": ["Against measurements on small molecules, ωB97M-V missed three of our five marks. Its reaction enthalpies are off by 7 kJ/mol on average (8%) in 27 cases with no transition metal, which passed, and by 20 (24%) in 14 with one, which missed. Its 16 rates of abstraction are off threefold on average, which passed. Its 12 other rates are off twentyfold, and their changes between like cases by 106%, which missed. The worst are its only two of transition metals: Ti(NMe2)4 with NH3 is ten million times too slow, for no known reason, and Fe(CO)4 with H2, which changes spin, 20,000 times too fast. Its 20 activation energies are off by 7 kJ/mol (42%), which missed. In that order CCSD(T), which lacks that Ti case, is off by 6%, 16%, elevenfold, eightfold and 21%. Four more cases have no calculated rate. Nearly all the rates are of silanes and germanes, and none is of Mo, W, Ru, Rh or Ir, nor of an exchange between centres, a silylation, an addition to an oxo or a transfer of O.", "In 47 random cases with a rate, most of them small, a separate search from other random starts gave one over ten times higher in 1 (2%), by 300,000 times, and over ten times lower in 2.", "DFT refines only the potential's lowest saddle for a stage, unless that fails. ", "No site's model was checked against a measurement on a surface. So a small difference between two sites may be chance."], "molecules": {"Al(CH3CH(CH3)O)(CH3)2": {"spin": "singlet", "reacting_bonds": ["Al–O 1.70 Å, order 1.14"], "charges_e": ["Al +0.61"], "dipole_D": 0.99, "symmetry_number": 1}, "cyclo[NHSiH2NHSiH2]": {"spin": "singlet", "reacting_bonds": ["H–N 1.00 Å, order 0.96"], "dipole_D": 0.0, "symmetry_number": 4}, "Al(cyclo[NSiH2NHSiH2])(CH3)2": {"spin": "singlet", "reacting_bonds": ["Al–N 1.78 Å, order 1.10"], "charges_e": ["Al +0.61"], "dipole_D": 0.12, "symmetry_number": 2}, "CH3CH(CH3)OH": {"spin": "singlet", "reacting_bonds": ["H–O 0.96 Å, order 0.98"], "dipole_D": 1.7, "symmetry_number": 1}}, "reaction_enthalpy_at_298_K_kJ_mol": {"ωB97M-V": 24.3, "PW6B95-D3(BJ)": 23.3, "PBE0-D3(BJ)": 19.7, "r²SCAN-D4": 24.0, "CCSD(T)": 22.1, "range": "4.6 kJ/mol, 20% of their mean size", "signs": "agree"}, "of_which_zero_point_kJ_mol": 1.1, "reaction_entropy_at_298_K_J_mol_K": -3.6, "ωB97M-V_reaction_free_energy_at_1_bar_kJ_mol": {"100 °C": 25.7, "200 °C": 26.2, "300 °C": 26.7, "400 °C": 27.3}, "paths": [{"whole_spin": "singlet", "tries": 176, "path": "The lowest found. A lower one may exist.", "stages": [{"saddle_between": "the reactants' complex and the products' complex, by descents on the potential, whose saddle is like this one", "imaginary_mode_cm-1": "1212i", "enthalpy_over_the_free_reactants_at_298_K_kJ_mol": {"ωB97M-V": -35.6, "PW6B95-D3(BJ)": -34.8, "PBE0-D3(BJ)": -48.9, "r²SCAN-D4": -49.0, "range": "14.2 kJ/mol, 34% of their mean size", "signs": "agree"}, "of_which_zero_point_kJ_mol": -3.2, "entropy_at_298_K_J_mol_K": -197.5, "parting": ["Al–O 1.88 Å, order 0.66", "H–N 1.31 Å, order 0.40"], "forming": ["Al–N 1.94 Å, order 0.65", "H–O 1.22 Å, order 0.47"], "charge_on_the_first_reactants_atoms_e": -0.02, "structure_Å": "Al 0.00 0.00 0.00; C 1.64 0.68 -0.81; H 2.31 -0.14 -1.13; H 1.43 1.29 -1.71; H 2.21 1.32 -0.12; C -1.43 1.17 0.65; H -2.29 0.61 1.08; H -1.06 1.84 1.45; H -1.84 1.82 -0.14; C -2.37 -0.79 -2.49; H -2.21 0.27 -2.23; H -1.72 -1.04 -3.35; H -3.42 -0.91 -2.80; C -2.05 -1.69 -1.31; H -2.70 -1.41 -0.46; C -2.26 -3.17 -1.62; H -2.01 -3.79 -0.75; H -3.31 -3.37 -1.89; H -1.61 -3.47 -2.46; O -0.69 -1.48 -0.93; N 0.32 -1.47 1.22; H -0.30 -1.89 0.15; Si 1.84 -2.19 1.73; H 3.00 -1.26 1.70; H 2.21 -3.41 0.96; N 1.14 -2.46 3.29; H 1.50 -2.82 4.16; Si -0.34 -1.71 2.83; H -0.68 -0.45 3.55; H -1.55 -2.57 2.85"}], "lowest_complexes_found": [{"what": "the reactants' complex", "enthalpy_over_the_free_reactants_at_298_K_kJ_mol": {"ωB97M-V": -93.4, "PW6B95-D3(BJ)": -93.8, "PBE0-D3(BJ)": -94.2, "r²SCAN-D4": -93.4, "range": "0.8 kJ/mol, 1% of their mean size", "signs": "agree"}, "entropy_at_298_K_J_mol_K": -196.9, "parting": ["Al–O 1.75 Å, order 0.94", "H–N 1.01 Å, order 0.90"], "forming": ["Al–N 2.02 Å, order 0.51", "H–O 3.62 Å, order 0.00"], "charge_on_the_first_reactants_atoms_e": -0.25}]}], "rates": {"°C": [100, 200, 300, 400], "log10_rate_constant_cm3_per_molecule_and_s": {"ωB97M-V": [-13.1, -12.8, -13.2, -13.6], "PW6B95-D3(BJ)": [-13.0, -12.9, -13.3, -13.6], "PBE0-D3(BJ)": [-12.4, -11.9, -12.1, -12.6], "r²SCAN-D4": [-13.0, -12.3, -12.2, -12.6], "range": [0.7, 1.0, 1.2, 1.0]}, "ωB97M-V_log10_chance_per_collision": [-3.6, -3.4, -3.8, -4.2], "ωB97M-V_limited_at_300_°C_by": "a saddle", "ωB97M-V_tunnelling_factor_at_the_highest_saddle": [1.0, 1.0, 1.0, 1.0]}, "doubts": ["Some of these results are doubtful; see the notes after them."], "notes_on_the_results": {"doubts": ["cyclo[NHSiH2NHSiH2] has an imaginary mode, of 164i cm⁻¹, which is counted as real. A lower structure may lie near.", "Its highest saddle lies below the free reactants in electronic energy, where transition-state theory overstates the rate. No barrier was sought on the way into the complex before it."]}, "run_times": ["search over shapes, conformers and spins, with the learned potential OrbMol-v2, 4 runs (10 to 20 atoms): 19 to 73 s each on 4 vCPUs (AMD EPYC).", "ωB97X-D3(BJ) relaxations and vibrations, and single points in four functionals, in PySCF, 3 runs (10 to 20 atoms): 187 to 1,465 s each on 8 vCPUs (AMD EPYC).", "ωB97X-D3(BJ) relaxations and vibrations, and single points in four functionals, in PySCF (12 atoms): 201 s on 4 vCPUs (AMD EPYC).", "search for a reaction's path, with the learned potential OrbMol-v2, 2 runs (30 atoms): 1,260 to 1,452 s each on 16 vCPUs (AMD EPYC).", "ωB97X-D3(BJ) saddle search and vibrations, and single points in four functionals, in PySCF (30 atoms): 4,570 s on 16 vCPUs (Intel Xeon).", "ωB97X-D3(BJ) relaxation of a complex, its vibrations, and single points in four functionals, in PySCF (30 atoms): 4,024 s on 16 vCPUs (AMD EPYC).", "CCSD(T) in a triple-zeta basis, and MP2 in that and a quadruple-zeta one, in PySCF, 2 runs (18 to 20 atoms): 1,721 to 2,099 s each on 16 vCPUs (AMD EPYC, Intel Xeon).", "CCSD(T) in a triple-zeta basis, and MP2 in that and a quadruple-zeta one, in PySCF, 2 runs (10 to 12 atoms): 253 to 264 s each on 8 vCPUs (AMD EPYC, Intel Xeon)."]}